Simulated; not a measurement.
{"formula": "VMnRu4Si2", "space_group": "R-3m", "property": "magnetocrystalline anisotropy and orbital moments", "method": {"name": "r²SCAN with spin–orbit coupling, in the projected form, by second variation, summed by tetrahedra", "program": "dft", "known_error": "On 20 ferromagnetic metals in our tests, given their measured structures and orders, it had the measured easy direction for 16 and the anisotropy constant within a factor of two for 10, but another order can reverse its sign. r²SCAN has no unique form for spins that can tilt. On 60 random magnets with small cells, in the DFT code but with smearing, older PAW data and coarser k-meshes, the spin–orbit part in its multicollinear form, which we trust less, differed from the projected form's by a median of 21%, and had the other sign for 6. In the projected form, second variation came within 10% of self-consistent runs for 56 of the 58 of those that had both."}, "notes": ["The anisotropy field is 2K/M, the magnetic hardness is √(K/μ₀M²), and the bound on the energy product is for a coercivity as large as that field.", "The anisotropy is for 0 K, and includes the dipolar energy. We haven't tested the orbital moments against measurements.", "An element's sites are numbered as they come in the structure.", "The remaining notes are on the crystal's structure and ground state.", "r²SCAN can give a metal moments that are too large, or that the real one lacks, and can choose the wrong order."], "values": {"anisotropy_constant_MJ_per_m3": 0.18, "anisotropy_energy_meV_per_magnetic_atom": 0.11, "easy_axis": "c", "direction_is_clear_of_the_k_point_error": true, "anisotropy_field_T": 1.0, "magnetic_hardness_parameter": 1.07, "bound_on_the_energy_product_kJ_per_m3": 38, "spin_magnetisation_T": 0.44, "orbital_moments_μB": {"spins along c": {"V": -0.009, "Mn": 0.028, "Ru1": -0.013, "Ru2": -0.003}, "spins along a": {"V": -0.009, "Mn": 0.028, "Ru1": -0.01, "Ru2": -0.007}}}, "structure": {"cell": {"a": 4.169, "c": 20.447}, "sites": [["V", "3a", 0, 0, 0], ["Mn", "3b", 0, 0, 0.5], ["Ru", "6c", 0, 0, 0.1222], ["Ru", "6c", 0, 0, 0.3729], ["Si", "6c", 0, 0, 0.2483]], "relaxed_in": "r²SCAN", "starting_structure": "a guess, made by putting other elements into another crystal's structure, and relaxing or resizing it with learned potentials"}, "ground_state": {"method": "r²SCAN", "program": "dft", "energy_above_hull_meV_per_atom": 0, "magnetic_order": "ferromagnetic"}, "notes_on_the_results": {"notes": ["Spin–orbit coupling is added to the collinear state by second variation. In r²SCAN the spin moments within atomic spheres are V −0.10, Mn 3.57, Ru1 0.15, Ru2 0.03 μB.", "The easy axis is c. Spins at right angles to it, along a, cost 0.113 meV per magnetic atom more, so K = 0.177 MJ/m³, to within about 0.005 from the k-points and how they are summed.", "In meV per magnetic atom, the energy along a less that along c is made of +0.167 from spin–orbit coupling in second variation with smearing, −0.006 from removing the smearing and −0.047 from the dipolar fields between the atoms (without a sample's shape). Half the change in each element's spin–orbit energy is V −0.019, Mn +0.017, Ru +0.176, Si +0.000. That splits what two elements cause together equally between them, and would add up to the first part if second order were exact.", "Orbital moments are means over a site's atoms, projected on orthogonalised (Löwdin) atomic orbitals, in second variation, and positive where parallel to the atom's spin.", "The dipolar part is summed over the spin density of the run without spin–orbit coupling. It leaves out each atom's field on itself, taking an atom to be all the points that lie nearest to it. With touching spheres as the atoms, it would be −0.048 meV per magnetic atom, in place of −0.047.", "In its projected form, r²SCAN sees the spin density only along the direction that is being tested, so a tilt of the spins away from that direction has no exchange field.", "The finest k-mesh has 3,136 points. The directions' energies are summed on it by tetrahedra, which have no smearing but converge more slowly with the k-mesh. The density, the spin and orbital moments and the elements' shares have a Gaussian smearing of 0.1 eV. The PAW data and the cutoff, of 528 eV, are the defaults of the DFT code."]}, "run_times": {"this_property": ["r²SCAN single point (8 atoms, 392 k-points, spin-polarised): 16 s on 4 vCPUs (Intel Xeon).", "NumPy and SciPy, dipolar sum over the spin density: 4 s on 4 vCPUs (Intel Xeon).", "r²SCAN single point with force-theorem magnetic anisotropy, continued from the converged state, 2 runs (8 atoms, 392 k-points, spin-polarised): 44 s and 2.6 min (3,136-point k-mesh for the non-self-consistent bands) on 4 vCPUs (Intel Xeon).", "Together these used 15 vCPU-minutes."]}}